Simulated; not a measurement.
{"material": "F-43m AlSb(110) on Pnma LaLuO₃(001)", "family": "junctions of semiconductors and insulators", "design": {"substrate": "LaLuO3", "film": "AlSb", "fit": 1}, "method": "One abrupt interface between two stoichiometric slabs in vacuum, at 0 K, with the film strained to the substrate. Indices are on the axes of each space group's standard setting. Each crystal was relaxed beforehand in r²SCAN+rVV10 in VASP. The learned potential PET-MAD ranked its faces and endings, and with D3 chose the arrangement, and but for magnetic metals and some other magnets set the film's thinning and inner displacements and each slab's far face, which DFT holds as they are. r²SCAN+rVV10 in our DFT code (PAW, 480 eV, dipole correction) relaxed up to 6 Å on each side of the interface, and the same atoms of each slab alone, for up to three pairs of endings. The values are those of the pair with the highest work of separation less the cost of its two cuts, which is the potential's less what the bare slabs gain in DFT. Band edges are those of the unstrained bulk crystals in HSE06, plus any spin–orbit shift from r²SCAN in VASP, lined up by the atoms' potentials in each slab's middle, and followed to the interface along any field there.", "check_against_measurements": {"summary": "The valence offsets were compared with published measurements on 103 pairs, whatever face was measured, and the conduction offsets on 40, many of them derived from measured gaps. They were 0.91 and 0.93 eV off (root mean square). Half of the valence offsets were within 0.38 eV, but 19 missed by over 1 eV, and the worst by 3.9 eV. Sorted afterwards, those with a face that is said to be made neutral by a partly filled plane, or with a warning of a field, did no better than predicting no change, and those with a gap of over 6 eV were about 1.2 eV off. The work and the dipole are unchecked. About a fifth of the library was added after this comparison: most of its magnets, ordered alloys and semimetals, every crystal of over 24 atoms, and those with Pr, Nd or a noble gas.", "properties": {"valence offset": {"bar": "missed, with a mean error in a change of 0.92 eV, against a bar of 0.35 and 1.76 for predicting no change", "least_change_taken_as_resolved": "0.95 eV"}, "conduction offset": {"bar": "missed, with a mean error in a change of 0.70 eV, against a bar of 0.35 and 1.42 for predicting no change", "least_change_taken_as_resolved": "0.95 eV"}}}, "known_limit": "Where our DFT code holds a lanthanide's 4f shell in the core, it uses pslibrary's PAW files with an added f projector. That projector was set by agreement with VASP, so a repeat in VASP isn't wholly independent. Our DFT code often warns that a k-mesh, which is shifted off Γ, lacks the crystal's symmetry. For 107 bulk crystals with that warning, the HSE06 gaps were within 0.1 eV of VASP's. Its effect on the slabs is untested.", "warnings": ["The 4f electrons of Lu are held in the core, as for a trivalent atom, by pslibrary's PAW files with an added f projector that was set by agreement with VASP.", "Nothing tests how far the two crystals would react in time, or whether this interface could be grown. Other faces, endings or oxygen contents can give very different values."], "substrate": {"formula": "LaLuO3", "space_group": "Pnma", "lattice_lengths_A": [5.956, 8.295, 5.778], "face": "(001)", "cells_in_the_ending": 1, "outer_planes_before_relaxing": "O₂, O at 0.5 Å, La₂Lu₂ at 1.1 Å, O at 1.8 Å", "on_the_relaxed_bare_face": "each element's outermost atom lies at a depth of 0.0 Å for O, 0.7 Å for La and 0.9 Å for Lu", "hse06_gap_eV": 6.56, "r2scan_rvv10_gap_without_spin_orbit_coupling_eV": 5.11, "spin_orbit_coupling_included": true, "bare_ionisation_energy_eV": 6.12, "bare_electron_affinity_eV": -0.44}, "film": {"formula": "AlSb", "space_group": "F-43m", "lattice_lengths_A": [6.165, 6.165, 6.165], "face": "(110)", "cells_in_the_ending": 1, "outer_planes_before_relaxing": "AlSb, AlSb at 2.2 Å", "on_the_relaxed_bare_face": "each element's outermost atom lies at a depth of 0.0 Å for Sb and 0.9 Å for Al", "note": "The lattice lengths are the unstrained crystal's, and the bare levels the strained film's.", "hse06_gap_eV": 1.55, "r2scan_rvv10_gap_without_spin_orbit_coupling_eV": 1.45, "spin_orbit_coupling_included": true, "bare_ionisation_energy_eV": 4.88, "bare_electron_affinity_eV": 3.32}, "fit": "2 cells of AlSb(110) on 1 of LaLuO₃(001), with [001] along [100], in 49.4 Å² and 114 atoms; the film is strained by −3.4% and −4.9% in the plane and +2.8% along its normal", "values": {"valence_offset_eV": 3.22, "conduction_offset_eV": -1.78, "work_of_separation_J_per_m2": 1.91, "shortest_distance_across_A": 1.77, "interface_dipole_eV": 1.98, "alignment": "straddling (type I), with the lower conduction edge in AlSb and the higher valence edge in AlSb"}, "standard_errors": {}, "definitions": {"valence_offset_eV": "The film's valence edge less the substrate's.", "conduction_offset_eV": "The film's conduction edge less the substrate's.", "work_of_separation_J_per_m2": "The energy to part the interface into two relaxed slabs, with the film still strained.", "shortest_distance_across_A": "The shortest distance between an atom of the substrate and one of the film.", "interface_dipole_eV": "How far joining raises the film's levels against the substrate's, from where a common vacuum level puts them."}, "search": ["the learned potential PET-MAD, with D3's dispersion, relaxed 32 placings, and has a work of separation of 1.88 J/m² for this one", "LaLuO₃ ends, before relaxing and in one cell of its face, in O₂, O at 0.5 Å, La₂Lu₂ at 1.1 Å, O at 1.8 Å", "AlSb ends, before relaxing and in one cell of its face, in AlSb, AlSb at 2.2 Å"], "other_endings": [], "bonding": "shortest distance across 1.77 Å (Al–O, the film's atom first); contacts within 1.17 times their covalent radii and 0.7 Å of both atoms' shortest: Al–O 4.0 per nm² at 1.77 Å, Sb–La 4.0 per nm² at 3.24–3.29 Å, Sb–Lu 8.1 per nm² at 3.52–3.58 Å", "structure": {"cell_A": [[5.956, 0.0, 0.0], [0.0, 8.295, 0.0], [0.0, 0.0, 57.6]], "symbols": "O O O La Lu Lu La O O O O O O La Lu Lu La O O O O O O La Lu Lu La O O O O O O La Lu Lu La O O O O O O La Lu Lu La O O O O O O La Lu Lu La O O O O O O La Lu Lu La O O O Al Sb Al Sb Al Sb Al Sb Al Sb Al Sb Al Sb Al Sb Al Sb Al Sb Al Sb Al Sb Al Sb Al Sb Al Sb Al Sb Al Sb Al Sb Al Sb Al Sb Al Sb Al Sb", "substrate_atoms": 70, "positions_from_the_learned_potential_A": [[2.16, 3.97, 7.04], [2.16, 0.17, 7.04], [0.39, 6.22, 7.43], [3.18, 2.07, 7.79], [0.2, 8.27, 7.91], [0.2, 4.17, 7.91], [2.84, 6.22, 7.62], [5.61, 2.07, 8.12], [4.22, 4.7, 8.97], [4.22, 7.74, 8.97], [1.04, 4.44, 9.79], [1.04, 7.99, 9.79], [2.7, 2.07, 10.05], [5.63, 6.22, 10.61], [3.0, 8.28, 10.71], [3.0, 4.16, 10.71], [0.31, 2.07, 10.84], [3.26, 6.22, 11.42], [4.75, 3.59, 11.89], [4.75, 0.56, 11.89], [1.8, 3.64, 12.49], [1.8, 0.51, 12.49], [0.28, 6.22, 12.95], [3.27, 2.07, 13.54], [0.0, 0.0, 13.62], [0.0, 4.15, 13.62], [2.69, 6.22, 13.7], [5.67, 2.07, 14.3], [4.15, 4.66, 14.76], [4.15, 7.78, 14.76], [1.18, 4.66, 15.38], [1.18, 7.78, 15.38], [2.7, 2.07, 15.84], [5.67, 6.22, 16.43], [2.98, 0.0, 16.51], [2.98, 4.15, 16.51], [0.29, 2.07, 16.59], [3.26, 6.22, 17.19], [4.78, 3.64, 17.64], [4.78, 0.51, 17.64], [1.8, 3.64, 18.27], [1.8, 0.51, 18.27], [0.28, 6.22, 18.73], [3.27, 2.07, 19.32], [0.0, 0.0, 19.4], [0.0, 4.15, 19.4], [2.69, 6.22, 19.48], [5.67, 2.07, 20.08], [4.15, 4.66, 20.53], [4.15, 7.78, 20.53], [1.2, 4.66, 21.14], [1.21, 7.78, 21.14], [2.71, 2.07, 21.73], [5.68, 6.22, 22.24], [2.98, 8.29, 22.26], [2.98, 4.15, 22.26], [0.23, 2.07, 22.48], [3.21, 6.22, 22.84], [4.9, 3.93, 23.34], [4.9, 0.21, 23.34], [1.91, 3.79, 24.18], [1.91, 0.36, 24.17], [0.34, 6.22, 24.56], [3.29, 2.07, 25.08], [0.03, 8.29, 25.25], [0.03, 4.16, 25.25], [2.86, 6.21, 25.05], [5.58, 2.07, 25.07], [4.04, 4.38, 26.27], [4.04, 8.05, 26.26], [2.72, 8.28, 49.69], [1.44, 2.06, 50.56], [0.31, 2.07, 48.14], [4.67, 8.29, 47.95], [3.23, 8.28, 45.74], [1.65, 2.06, 45.81], [0.27, 2.05, 43.54], [4.66, 8.27, 43.54], [3.25, 8.27, 41.3], [1.68, 2.05, 41.3], [0.27, 2.05, 39.06], [4.66, 8.27, 39.06], [3.25, 8.27, 36.82], [1.68, 2.05, 36.82], [0.27, 2.05, 34.58], [4.66, 8.27, 34.57], [3.26, 0.01, 32.33], [1.66, 2.06, 32.33], [0.29, 2.05, 30.07], [4.66, 8.28, 30.09], [3.23, 8.18, 27.84], [1.64, 2.06, 27.81], [2.72, 4.14, 49.69], [1.44, 6.21, 50.56], [0.31, 6.21, 48.14], [4.67, 4.14, 47.95], [3.23, 4.13, 45.74], [1.65, 6.21, 45.81], [0.27, 6.2, 43.54], [4.66, 4.13, 43.54], [3.25, 4.13, 41.3], [1.68, 6.2, 41.3], [0.27, 6.2, 39.06], [4.66, 4.13, 39.06], [3.25, 4.13, 36.82], [1.68, 6.2, 36.82], [0.27, 6.2, 34.58], [4.66, 4.13, 34.57], [3.27, 4.1, 32.32], [1.74, 6.2, 32.39], [0.26, 6.2, 30.22], [4.66, 4.13, 30.08], [3.23, 4.24, 27.84], [1.39, 6.21, 27.88]], "relaxed_positions_A": [[2.16, 3.97, 7.04], [2.16, 0.17, 7.04], [0.39, 6.22, 7.43], [3.18, 2.07, 7.79], [0.2, 8.27, 7.91], [0.2, 4.17, 7.91], [2.84, 6.22, 7.62], [5.61, 2.07, 8.12], [4.22, 4.7, 8.97], [4.22, 7.74, 8.97], [1.04, 4.44, 9.79], [1.04, 7.99, 9.79], [2.7, 2.07, 10.05], [5.63, 6.22, 10.61], [3.0, 8.28, 10.71], [3.0, 4.16, 10.71], [0.31, 2.07, 10.84], [3.26, 6.22, 11.42], [4.75, 3.59, 11.89], [4.75, 0.56, 11.89], [1.8, 3.64, 12.49], [1.8, 0.51, 12.49], [0.28, 6.22, 12.95], [3.27, 2.07, 13.54], [0.0, 0.0, 13.62], [0.0, 4.15, 13.62], [2.69, 6.22, 13.7], [5.67, 2.07, 14.3], [4.15, 4.66, 14.76], [4.15, 7.78, 14.76], [1.18, 4.66, 15.38], [1.18, 7.78, 15.38], [2.7, 2.07, 15.84], [5.67, 6.22, 16.43], [2.98, 0.0, 16.51], [2.98, 4.15, 16.51], [0.29, 2.07, 16.59], [3.26, 6.22, 17.19], [4.78, 3.64, 17.64], [4.78, 0.51, 17.64], [1.8, 3.64, 18.27], [1.8, 0.51, 18.27], [0.28, 6.22, 18.73], [3.27, 2.07, 19.32], [0.0, 0.0, 19.4], [0.0, 4.15, 19.4], [2.69, 6.22, 19.48], [5.67, 2.07, 20.08], [4.15, 4.66, 20.53], [4.15, 7.78, 20.53], [1.19, 4.65, 21.14], [1.19, 7.79, 21.14], [2.71, 2.07, 21.77], [5.66, 6.22, 22.22], [2.97, 8.28, 22.26], [2.97, 4.16, 22.26], [0.2, 2.07, 22.46], [3.21, 6.22, 22.8], [4.87, 3.89, 23.35], [4.87, 0.26, 23.35], [1.96, 3.9, 24.19], [1.96, 0.24, 24.2], [-0.26, 6.22, 24.64], [3.38, 2.07, 25.02], [0.11, 8.29, 25.26], [0.11, 4.14, 25.26], [3.3, 6.22, 25.06], [5.7, 2.07, 25.01], [4.14, 4.22, 26.31], [4.14, 8.21, 26.31], [2.74, 8.29, 49.67], [1.46, 2.07, 50.55], [0.33, 2.07, 48.13], [4.69, 8.3, 47.93], [3.25, 8.29, 45.73], [1.67, 2.07, 45.8], [0.29, 2.06, 43.53], [4.68, 8.28, 43.53], [3.27, 8.28, 41.29], [1.7, 2.06, 41.29], [0.29, 2.06, 39.04], [4.68, 8.28, 39.04], [3.27, 8.28, 36.8], [1.7, 2.06, 36.8], [0.29, 2.06, 34.56], [4.68, 8.28, 34.56], [3.28, -0.01, 32.32], [1.69, 2.06, 32.32], [0.31, 2.06, 30.07], [4.67, 8.28, 30.07], [3.24, 8.26, 27.84], [1.59, 2.07, 27.77], [2.74, 4.14, 49.67], [1.46, 6.22, 50.55], [0.33, 6.22, 48.13], [4.69, 4.15, 47.93], [3.25, 4.14, 45.73], [1.67, 6.22, 45.8], [0.29, 6.21, 43.53], [4.68, 4.13, 43.53], [3.27, 4.14, 41.29], [1.7, 6.21, 41.29], [0.29, 6.21, 39.04], [4.68, 4.13, 39.04], [3.27, 4.14, 36.8], [1.7, 6.21, 36.8], [0.29, 6.21, 34.56], [4.68, 4.13, 34.56], [3.28, 4.13, 32.32], [1.71, 6.21, 32.33], [0.29, 6.21, 30.11], [4.67, 4.14, 30.07], [3.24, 4.17, 27.84], [1.48, 6.21, 27.75]], "largest_force_eV_per_A": 0.046}, "run_times": ["structure search with the learned potential PET-MAD and D3 (114 atoms): 336 s on 16 vCPUs (AMD EPYC).", "r²SCAN+rVV10 potentials and edges of a bulk crystal in our DFT code (20 atoms): 13 s on 16 vCPUs (AMD EPYC).", "HSE06 band edges of a bulk crystal in our DFT code (20 atoms): 108 s on 60 vCPUs (AMD EPYC).", "r²SCAN+rVV10 potentials and edges of a bulk crystal in our DFT code (2 atoms): 8 s on 16 vCPUs (AMD EPYC).", "HSE06 band edges of a bulk crystal in our DFT code (2 atoms): 15 s on 16 vCPUs (AMD EPYC).", "r²SCAN+rVV10 relaxation of a slab in our DFT code, 2 runs (70 to 114 atoms): 306 to 3,166 s each on 16 vCPUs (Intel Xeon).", "r²SCAN+rVV10 single point of a slab in our DFT code, 2 runs (70 to 114 atoms): 269 to 2,147 s each on 16 vCPUs (Intel Xeon).", "r²SCAN+rVV10 relaxation of a slab in our DFT code (44 atoms): 100 s on 16 vCPUs (Intel Xeon).", "r²SCAN+rVV10 single point of a slab in our DFT code (44 atoms): 37 s on 16 vCPUs (Intel Xeon)."]}